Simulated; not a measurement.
{"formula": "Ca2GeAs2", "space_group": "P2_1/c", "property": "elastic stiffness", "method": {"name": "r²SCAN, from the stresses under strains of about 1% with the atoms relaxed, at 0 K", "program": "dft", "known_error": "In our tests of r²SCAN on semiconductors and insulators without moments, the bulk modulus was typically 6% from the measured one (167 crystals), and the shear modulus 4%, mostly too high (57)."}, "notes": ["The constants are the independent ones, in Voigt's notation, with x along a and y in the plane of a and b.", "The first three moduli are a polycrystal's, as Hill's means of Reuss's and Voigt's bounds, and they give the sound speeds and the Debye temperature. The hydrostatic bulk modulus is a single crystal's, in the limit of zero pressure. The minimum conductivity is Cahill's estimate of what vibrations alone would carry in the same solid fully disordered, at high temperature, and isn't the crystal's.", "An elastically stable crystal can still have unstable vibrations."], "structure": {"cell": {"a": 8.102, "b": 8.812, "c": 7.094, "beta": 105.52}, "sites": [["Ca", "4e", 0.0015, 0.1313, 0.2509], ["Ca", "4e", 0.4675, 0.1637, 0.102], ["Ge", "4e", 0.3556, 0.5487, 0.9862], ["As", "4e", 0.2246, 0.1122, 0.6765], ["As", "4e", 0.2423, 0.6171, 0.6512]], "relaxed_in": "r²SCAN", "starting_structure": "a guess, made by putting other elements into another crystal's structure, and relaxing or resizing it with learned potentials"}, "values": {"bulk_modulus_GPa": 47.1, "shear_modulus_GPa": 29.0, "young_modulus_GPa": 72.2, "poisson_ratio": 0.24, "elastically_stable": true, "elastic_constants_GPa": {"C11": 94.6, "C12": 26.5, "C13": 18.2, "C22": 79.9, "C23": 28.7, "C33": 103, "C44": 29.3, "C55": 26.6, "C66": 29.2, "C15": 4.7, "C25": -11.1, "C35": 8.8, "C46": -5.9}, "density_g_per_cm3": 4.12, "hydrostatic_bulk_modulus_GPa": 47.0, "bulk_modulus_bounds_GPa": [47.0, 47.2], "shear_modulus_bounds_GPa": [27.4, 30.6], "universal_anisotropy_index": 0.6, "bulk_over_shear_modulus": 1.62, "young_moduli_along_x_y_z_GPa": [82.8, 59.0, 86.0], "linear_compressibilities_along_x_y_z_per_TPa": [7.16, 7.89, 6.24], "longitudinal_sound_speed_km_per_s": 4.56, "transverse_sound_speed_km_per_s": 2.65, "mean_sound_speed_km_per_s": 2.94, "debye_temperature_K": 302, "minimum_lattice_thermal_conductivity_W_per_m_K": 0.65}, "ground_state": {"method": "r²SCAN", "program": "dft", "energy_above_hull_meV_per_atom": 56, "magnetic_order": "none"}, "notes_on_the_results": {"notes": ["The remaining notes are on the crystal's structure and ground state.", "At its size, the gap in r²SCAN is typically 20 to 40% too narrow, by our tests, and can be under half the real one."]}, "run_times": {"this_property": ["r²SCAN relaxation in a fixed cell for the elastic constants, 9 runs (20 atoms, 120 k-points): from 49 s (3 steps) to 3.2 min (5 steps) on 16 vCPUs, summing to 16 min."]}}